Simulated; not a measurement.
{"formula": "HfTa(AsO4)3", "space_group": "R3c", "property": "Bader charges", "method": {"name": "r²SCAN, with Bader's analysis of the density", "program": "our DFT code", "known_error": "In our tests on over 100 crystals, our DFT code's and VASP's mean charges of an element differed by 0.01 e in the median, and by about 0.3 e at most, in perchlorates, where our DFT code's match a calculation with all the electrons."}, "notes": ["A Bader charge is not an oxidation state: in a salt it's usually smaller, and in an alloy it also counts how the atoms share the space.", "Our own script averages the atoms' charges, and gives any maximum of the density on a bond between two like atoms of a non-metal or metalloid to those atoms.", "The values leave out spin–orbit coupling.", "The remaining notes are on the crystal's structure and ground state.", "In a wide-gap oxide of Ti, V, Nb, Ta, Mo or W, the gap in r²SCAN is typically 0 to 15% below the measured edge of absorption, by our tests."], "structure": {"cell": {"a": 9.027, "c": 23.809}, "sites": [["Hf", "6a", 0, 0, 0.0026], ["Ta", "6a", 0, 0, 0.2151], ["As", "18b", 0.0588, 0.3837, 0.2764], ["O", "18b", 0.0431, 0.2002, 0.5542], ["O", "18b", 0.0507, 0.196, 0.2624], ["O", "18b", 0.152, 0.469, 0.6232], ["O", "18b", 0.1899, 0.4666, 0.3326]], "relaxed_in": "r²SCAN", "starting_structure": "a guess, made by putting other elements into another crystal's structure, and relaxing or resizing it with learned potentials"}, "values": {"mean_charges_e": {"Hf": 2.85, "Ta": 3.15, "As": 2.97, "O": -1.24}, "mean_basin_volumes_Å3": {"Hf": 9.8, "Ta": 9.0, "As": 7.7, "O": 17.2}}, "ground_state": {"method": "r²SCAN", "program": "our DFT code", "energy_above_hull_meV_per_atom": 0, "magnetic_order": "none"}, "notes_on_the_results": {"notes": ["The basins leave out 11% of the cell, where the density is under 0.001 electrons per bohr³."]}, "run_times": {"this_property": ["Our DFT code, r²SCAN single point with Bader charges (34 atoms, 4×4×4 k-mesh): 23 s on 16 vCPUs (AMD EPYC)."]}}